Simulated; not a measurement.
{"material": "P6₃/mmc Ti₂GaC(10-10) on R3m GeTe(11-20)", "family": "metals on semiconductors and insulators", "design": {"substrate": "GeTe", "film": "Ti2GaC", "fit": 1}, "method": "One abrupt interface between two stoichiometric slabs in vacuum, at 0 K, with the film strained to the substrate. Indices are on the axes of each space group's standard setting. Each crystal was relaxed beforehand in r²SCAN+rVV10 in VASP. The learned potential PET-MAD ranked its faces and endings, and with D3 chose the arrangement, and but for magnetic metals and some other magnets set the film's thinning and inner displacements and each slab's far face, which DFT holds as they are. r²SCAN+rVV10 in our DFT code (PAW, 480 eV, dipole correction) relaxed up to 6 Å on each side of the interface, and the same atoms of each slab alone, for up to three pairs of endings. The values are those of the pair with the highest work of separation less the cost of its two cuts, which is the potential's. Band edges are those of the unstrained bulk crystals in HSE06, plus any spin–orbit shift, lined up by the atoms' potentials in each slab's middle, and followed to the interface along any field there. The spin–orbit shifts of GeTe are HSE06's own, on that build. They're how far the whole zone's edges move, against the mean potential, when the coupling is turned on.", "check_against_measurements": {"summary": "The barriers were compared with published measurements on 249 pairs, whatever face was measured and with a pair's two barriers related by its measured gap, and were 0.45 eV off for electrons and 0.53 for holes (root mean square), with the largest misses on wide gaps. Their differences between two substrates under one metal beat predicting none, though for electrons only narrowly without the gaps of over 5 eV, but those between two metals on one substrate didn't: they were 0.44 eV off against 0.38, though 70% of those measured at 0.2 eV or more had the right sign. The works were compared with those of 62 pairs, mostly from liquid drops on ceramics or glass and then raised by 28% (the median by which the solid metals' calculated surface energies exceed their liquids' measured surface tensions), and were 0.76 J/m² too high on average, most of all on nitrides, SiC and diamond, and their differences were worse than predicting none (1.04 against 0.54 J/m²). The dipole is unchecked. Where two metals' barriers were calculated to differ by 0.65 eV or more, the measured difference was typically a third of that, so a ranking of metals is the calculation's, and may not hold in real contacts. The 25 electron barriers that were calculated at 0.6 eV or less, with 1.5 eV or more for holes, were 0.5 eV too low on average. About a fifth of the library was added after this comparison: most of its magnets, ordered alloys and semimetals, every crystal of over 24 atoms, and those with Pr, Nd or a noble gas. Eleven electron barriers with those metals, seven of them Cr's, were then 0.77 eV off, or 0.43 without Cr on BN, which was 2.2 eV too low. Three more were stopped unfinished.", "properties": {"electron barrier": {"bar": "missed, with an error in a change of substrate of 0.63 eV, against a bar of 0.40 and 1.31 for predicting no change", "least_change_taken_as_resolved": "0.65 eV"}, "hole barrier": {"bar": "missed, with an error in a change of substrate of 0.80 eV, against a bar of 0.40 and 1.71 for predicting no change", "least_change_taken_as_resolved": "0.8 eV"}}, "failed": {"a barrier's change between two metals on one substrate": "an error of 0.44 eV, against a bar of 0.40 and 0.38 for predicting no change", "work of separation": "an error in a change of 1.04 J/m², against a bar of 0.45 and 0.54 for predicting no change"}}, "known_limit": "Against measurements of liquid metals on crystals with a gap, this method's works of separation did worse than predicting no change. They are those of ideal, clean faces, and can be many times the measured ones, above all on diamond, SiC and nitrides. Our DFT code often warns that a k-mesh, which is shifted off Γ, lacks the crystal's symmetry. For 107 bulk crystals with that warning, the HSE06 gaps were within 0.1 eV of VASP's. Its effect on the slabs is untested.", "warnings": ["Nothing tests how far the two crystals would react in time, or whether this interface could be grown. Other faces, endings or oxygen contents can give very different values."], "caution": "Some of these results are doubtful; see the notes after them.", "substrate": {"formula": "GeTe", "space_group": "R3m", "lattice_lengths_A": [4.177, 4.177, 10.751], "face": "(11-20)", "cells_in_the_ending": 1, "outer_planes_before_relaxing": "GeTe, GeTe at 2.1 Å", "on_the_relaxed_bare_face": "each element's outermost atom lies at a depth of 0.0 Å for Te and 0.2 Å for Ge", "hse06_gap_eV": 0.6, "r2scan_rvv10_gap_without_spin_orbit_coupling_eV": 0.55, "spin_orbit_coupling_included": true, "bare_ionisation_energy_eV": 4.67, "bare_electron_affinity_eV": 4.07}, "film": {"formula": "Ti2GaC", "space_group": "P6_3/mmc", "lattice_lengths_A": [3.064, 3.064, 13.316], "face": "(10-10)", "cells_in_the_ending": 1, "outer_planes_before_relaxing": "Ga, Ti₂ at 0.9 Å, C₂ at 1.8 Å, Ti₂Ga at 2.7 Å", "on_the_relaxed_bare_face": "each element's outermost atom lies at a depth of 0.0 Å for Ga, 0.8 Å for Ti and 1.5 Å for C", "note": "The lattice lengths are the unstrained crystal's, and the bare levels the strained film's.", "bare_work_function_eV": 4.13}, "fit": "2 cells of Ti₂GaC(10-10) on 3 of GeTe(11-20), with [1-210] along [2-201], in 77.8 Å² and 146 atoms; the film is strained by +0.0% and −4.7% in the plane and +1.4% along its normal", "values": {"electron_barrier_eV": 0.63, "hole_barrier_eV": -0.03, "work_of_separation_J_per_m2": 1.33, "shortest_distance_across_A": 2.01, "interface_dipole_eV": -0.57}, "standard_errors": {"electron_barrier_eV": 0.2, "hole_barrier_eV": 0.2, "interface_dipole_eV": 0.2}, "definitions": {"electron_barrier_eV": "The substrate's conduction edge less the Fermi level.", "hole_barrier_eV": "The Fermi level less the substrate's valence edge.", "work_of_separation_J_per_m2": "The energy to part the interface into two relaxed slabs, with the film still strained.", "shortest_distance_across_A": "The shortest distance between an atom of the substrate and one of the film.", "interface_dipole_eV": "How far joining raises the film's levels against the substrate's, from where a common vacuum level puts them.", "standard_errors": "Rough allowances for tied endings, a field in a slab, charge in r²SCAN's bands or a semimetal's gap on the k-mesh. They aren't statistical, and leave out the method's own error."}, "search": ["the learned potential PET-MAD, with D3's dispersion, relaxed 32 placings, and has a work of separation of 1.52 J/m² for this one", "GeTe ends, before relaxing and in one cell of its face, in GeTe, GeTe at 2.1 Å", "Ti₂GaC ends, before relaxing and in one cell of its face, in Ga, Ti₂ at 0.9 Å, C₂ at 1.8 Å, Ti₂Ga at 2.7 Å"], "other_endings": [], "bonding": "shortest distance across 2.01 Å (C–Ge, the film's atom first); contacts within 1.17 times their covalent radii and 0.7 Å of both atoms' shortest: C–Ge 1.3 per nm² at 2.01 Å, Ti–Ge 5.1 per nm² at 2.76–2.80 Å, Ti–Te 5.1 per nm² at 2.80–2.85 Å", "structure": {"cell_A": [[0.281, 6.002, 0.0], [-12.958, 0.0, 0.0], [0.0, 0.0, 50.4]], "symbols": "Ge Te Ge Te Ge Te Ge Te Ge Te Ge Te Ge Te Ge Te Ge Te Ge Te Ge Te Ge Te Ge Te Ge Te Ge Te Ge Te Ge Te Ge Te Ge Te Ge Te Ge Te Ge Te Ge Te Ge Te Ge Te Ge Te Ge Te Ge Te Ge Te Ge Te Ge Te Ge Te Ge Te Ga Ti Ti C C Ti Ti Ga Ti Ti Ga C C Ti Ti Ga Ti Ti Ga C C Ti Ti Ga Ti Ti Ga C C Ti Ti Ga Ti Ti Ga C C Ti Ti Ga Ga Ti Ti C C Ti Ti Ga Ti Ti Ga C C Ti Ti Ga Ti Ti Ga C C Ti Ti Ga Ti Ti Ga C C Ti Ti Ga Ti Ti Ga C C Ti Ti Ga", "substrate_atoms": 66, "positions_from_the_learned_potential_A": [[-4.62, 0.07, 7.33], [-4.53, 2.76, 7.06], [-6.56, 2.94, 8.94], [-6.56, 5.78, 9.13], [-4.41, 0.08, 11.4], [-4.5, 2.79, 11.32], [-6.36, 2.99, 13.39], [-6.51, 5.79, 13.39], [-4.06, 5.99, 15.48], [-4.49, 2.79, 15.48], [-6.36, 2.99, 17.56], [-6.51, 5.79, 17.56], [-4.06, 5.99, 19.65], [-4.49, 2.79, 19.65], [-6.36, 2.99, 21.74], [-6.51, 5.79, 21.74], [-4.6, 0.07, 23.82], [-4.49, 2.79, 23.79], [-7.05, 3.13, 26.35], [-6.58, 5.91, 25.93], [-4.46, 5.94, 27.84], [-4.62, 2.93, 27.74], [-0.3, 0.07, 7.33], [-0.21, 2.76, 7.06], [-2.24, 2.94, 8.94], [-2.24, 5.78, 9.13], [-0.09, 0.08, 11.4], [-0.18, 2.79, 11.32], [-2.04, 2.99, 13.39], [-2.19, 5.79, 13.39], [0.26, 5.99, 15.48], [-0.17, 2.79, 15.48], [-2.04, 2.99, 17.56], [-2.19, 5.79, 17.56], [0.26, 5.99, 19.65], [-0.17, 2.79, 19.65], [-2.04, 2.99, 21.74], [-2.19, 5.79, 21.74], [0.24, 5.99, 23.87], [-0.15, 2.81, 23.78], [-2.2, 2.96, 25.76], [-2.12, 5.84, 26.06], [0.06, 5.86, 27.79], [-0.06, 2.86, 27.74], [-8.94, 0.07, 7.33], [-8.85, 2.76, 7.06], [-10.88, 2.94, 8.94], [-10.87, 5.78, 9.13], [-8.73, 0.08, 11.4], [-8.82, 2.79, 11.32], [-10.68, 2.99, 13.39], [-10.83, 5.79, 13.39], [-8.38, 5.99, 15.48], [-8.81, 2.79, 15.48], [-10.68, 2.99, 17.56], [-10.83, 5.79, 17.56], [-8.38, 5.99, 19.65], [-8.81, 2.79, 19.65], [-10.68, 2.99, 21.74], [-10.83, 5.79, 21.74], [-8.74, 0.06, 23.85], [-8.77, 2.82, 23.79], [-10.53, 3.02, 26.21], [-10.8, 5.83, 25.88], [-7.08, 0.01, 29.56], [-8.88, 3.14, 28.33], [-8.64, 5.89, 43.34], [-11.0, 1.4, 42.52], [-6.71, 1.38, 42.52], [-5.3, 5.85, 41.8], [-11.98, 5.93, 41.8], [-0.3, 1.45, 40.82], [-4.44, 1.33, 40.82], [-8.85, 1.38, 40.88], [-10.76, 5.88, 39.96], [-6.52, 5.91, 39.96], [-2.16, 5.89, 39.87], [-5.6, 1.38, 39.07], [-12.11, 1.4, 39.07], [-0.19, 2.93, 38.15], [-4.42, 2.85, 38.15], [-8.78, 2.89, 38.24], [-10.96, 1.36, 37.29], [-6.75, 1.42, 37.29], [-2.37, 1.39, 37.25], [-5.4, 5.89, 36.39], [-11.88, 5.89, 36.39], [-0.26, 1.41, 35.49], [-4.49, 1.37, 35.49], [-8.85, 1.39, 35.53], [-10.76, 5.85, 34.62], [-6.53, 5.94, 34.63], [-2.16, 5.89, 34.53], [-5.64, 1.42, 33.7], [-12.08, 1.37, 33.69], [-0.18, 2.89, 32.78], [-4.43, 2.89, 32.8], [-8.78, 2.89, 32.96], [-10.9, 1.33, 31.94], [-6.82, 1.48, 31.94], [-2.39, 1.31, 32.02], [-5.44, 5.93, 31.1], [-11.75, 5.85, 30.99], [-0.14, 1.36, 30.13], [-4.63, 1.43, 30.14], [-2.19, 5.9, 29.63], [-8.78, 2.89, 43.34], [-10.86, 4.4, 42.52], [-6.57, 4.38, 42.52], [-5.44, 2.85, 41.8], [-12.12, 2.93, 41.8], [-0.16, 4.45, 40.82], [-4.3, 4.34, 40.82], [-8.71, 4.38, 40.88], [-10.9, 2.88, 39.96], [-6.66, 2.9, 39.96], [-2.31, 2.89, 39.87], [-5.46, 4.38, 39.07], [-11.96, 4.4, 39.07], [-0.05, 5.93, 38.15], [-4.28, 5.85, 38.15], [-8.64, 5.89, 38.24], [-10.82, 4.37, 37.29], [-6.61, 4.42, 37.29], [-2.23, 4.39, 37.25], [-5.54, 2.89, 36.39], [-12.02, 2.89, 36.39], [-0.12, 4.41, 35.49], [-4.34, 4.37, 35.49], [-8.71, 4.4, 35.53], [-10.91, 2.84, 34.62], [-6.66, 2.94, 34.63], [-2.3, 2.9, 34.53], [-5.5, 4.41, 33.7], [-11.93, 4.37, 33.69], [-0.0, 5.89, 32.79], [-4.32, 5.89, 32.82], [-8.65, 5.89, 32.95], [-10.75, 4.32, 31.92], [-6.68, 4.45, 31.94], [-2.22, 4.47, 32.0], [-5.64, 2.94, 31.06], [-11.91, 2.84, 31.01], [-0.0, 4.38, 30.13], [-4.49, 4.4, 30.13], [-2.31, 2.88, 29.96]], "relaxed_positions_A": [[-4.62, 0.07, 7.33], [-4.53, 2.76, 7.06], [-6.56, 2.94, 8.94], [-6.56, 5.78, 9.13], [-4.41, 0.08, 11.4], [-4.5, 2.79, 11.32], [-6.36, 2.99, 13.39], [-6.51, 5.79, 13.39], [-4.06, 5.99, 15.48], [-4.49, 2.79, 15.48], [-6.36, 2.99, 17.56], [-6.51, 5.79, 17.56], [-4.06, 5.99, 19.65], [-4.49, 2.79, 19.65], [-6.36, 2.99, 21.74], [-6.51, 5.79, 21.74], [-4.59, 0.05, 23.77], [-4.51, 2.77, 23.8], [-7.04, 3.11, 26.28], [-6.61, 5.84, 25.86], [-4.54, 5.97, 27.81], [-4.6, 2.87, 27.72], [-0.3, 0.07, 7.33], [-0.21, 2.76, 7.06], [-2.24, 2.94, 8.94], [-2.24, 5.78, 9.13], [-0.09, 0.08, 11.4], [-0.18, 2.79, 11.32], [-2.04, 2.99, 13.39], [-2.19, 5.79, 13.39], [0.26, 5.99, 15.48], [-0.17, 2.79, 15.48], [-2.04, 2.99, 17.56], [-2.19, 5.79, 17.56], [0.26, 5.99, 19.65], [-0.17, 2.79, 19.65], [-2.04, 2.99, 21.74], [-2.19, 5.79, 21.74], [0.26, 5.98, 23.85], [-0.13, 2.81, 23.78], [-2.17, 2.94, 25.69], [-2.11, 5.83, 26.06], [0.06, 5.88, 27.74], [-0.07, 2.83, 27.71], [-8.94, 0.07, 7.33], [-8.85, 2.76, 7.06], [-10.88, 2.94, 8.94], [-10.87, 5.78, 9.13], [-8.73, 0.08, 11.4], [-8.82, 2.79, 11.32], [-10.68, 2.99, 13.39], [-10.83, 5.79, 13.39], [-8.38, 5.99, 15.48], [-8.81, 2.79, 15.48], [-10.68, 2.99, 17.56], [-10.83, 5.79, 17.56], [-8.38, 5.99, 19.65], [-8.81, 2.79, 19.65], [-10.68, 2.99, 21.74], [-10.83, 5.79, 21.74], [-8.74, 0.06, 23.79], [-8.76, 2.81, 23.78], [-10.55, 2.97, 26.15], [-10.81, 5.82, 25.91], [-7.05, -0.01, 29.55], [-8.88, 3.08, 28.25], [-8.66, 5.9, 43.34], [-11.01, 1.41, 42.52], [-6.72, 1.39, 42.51], [-5.32, 5.86, 41.79], [-11.99, 5.94, 41.79], [-0.31, 1.46, 40.82], [-4.46, 1.35, 40.81], [-8.86, 1.39, 40.87], [-10.77, 5.89, 39.95], [-6.54, 5.92, 39.95], [-2.18, 5.9, 39.86], [-5.61, 1.39, 39.06], [-12.12, 1.41, 39.07], [-0.2, 2.94, 38.15], [-4.44, 2.86, 38.15], [-8.79, 2.9, 38.24], [-10.98, 1.38, 37.28], [-6.76, 1.43, 37.28], [-2.39, 1.4, 37.25], [-5.42, 5.9, 36.38], [-11.89, 5.9, 36.38], [-0.28, 1.42, 35.48], [-4.5, 1.38, 35.48], [-8.86, 1.4, 35.53], [-10.78, 5.85, 34.61], [-6.54, 5.95, 34.62], [-2.17, 5.91, 34.53], [-5.64, 1.42, 33.7], [-12.1, 1.38, 33.68], [-0.2, 2.9, 32.74], [-4.43, 2.9, 32.79], [-8.8, 2.91, 32.99], [-10.91, 1.34, 31.94], [-6.83, 1.49, 31.95], [-2.4, 1.33, 31.98], [-5.48, 5.95, 31.09], [-11.73, 5.86, 30.98], [-0.12, 1.38, 30.11], [-4.65, 1.45, 30.14], [-2.2, 5.87, 29.6], [-8.8, 2.9, 43.34], [-10.87, 4.41, 42.52], [-6.58, 4.39, 42.51], [-5.46, 2.86, 41.79], [-12.13, 2.94, 41.79], [-0.17, 4.46, 40.82], [-4.32, 4.35, 40.81], [-8.72, 4.39, 40.87], [-10.91, 2.89, 39.95], [-6.68, 2.91, 39.95], [-2.32, 2.9, 39.86], [-5.47, 4.39, 39.06], [-11.98, 4.41, 39.07], [-0.06, 5.94, 38.15], [-4.29, 5.86, 38.15], [-8.65, 5.9, 38.24], [-10.83, 4.38, 37.28], [-6.62, 4.43, 37.28], [-2.25, 4.4, 37.25], [-5.56, 2.9, 36.38], [-12.03, 2.9, 36.38], [-0.14, 4.43, 35.48], [-4.36, 4.38, 35.48], [-8.72, 4.41, 35.53], [-10.92, 2.85, 34.61], [-6.68, 2.95, 34.62], [-2.31, 2.9, 34.54], [-5.5, 4.42, 33.69], [-11.95, 4.38, 33.68], [-0.02, 5.9, 32.76], [-4.33, 5.9, 32.79], [-8.65, 5.9, 32.98], [-10.77, 4.33, 31.93], [-6.69, 4.46, 31.94], [-2.24, 4.47, 32.02], [-5.67, 2.94, 31.05], [-11.89, 2.85, 31.0], [0.04, 4.39, 30.08], [-4.55, 4.38, 30.08], [-2.31, 2.94, 29.89]], "largest_force_eV_per_A": 0.028}, "notes_on_the_results": {"warnings": ["The Fermi level has reached r²SCAN's own valence band, whose carriers hold it back, so the barriers are less sure. The edges are read just behind the relaxed atoms.", "A negative barrier's size isn't reliable, since the edges were corrected after the charge had settled, and the k-mesh misses the band's extremum. It means that there is little or no barrier, and that the other is about the gap.", "The joined cell has rearranged, moving an atom of Ge in GeTe by 2.2 Å, and another search could end elsewhere.", "The crystals have begun to react or mix, and the values include that. These atoms have lost at least half of their shortest bonds to their own crystal, and are bonded to the other: 1 Ge of GeTe (from Te to C).", "The comparison with measurements had no search of the whole zone, and took every spin–orbit shift from r²SCAN, so it doesn't test how the edges of GeTe are found here."]}, "run_times": ["structure search with the learned potential PET-MAD and D3 (146 atoms): 248 s on 16 vCPUs (AMD EPYC).", "r²SCAN+rVV10 potentials and edges of a bulk crystal in our DFT code (2 atoms): 11 s on 16 vCPUs (AMD EPYC).", "HSE06 band edges of a bulk crystal in our DFT code (2 atoms): 11 s on 16 vCPUs (AMD EPYC).", "r²SCAN+rVV10 relaxation of a slab in our DFT code, 3 runs (66 to 146 atoms): 79 to 462 s each on 16 vCPUs (AMD EPYC).", "r²SCAN+rVV10 single point of a slab in our DFT code (146 atoms): 685 s on 60 vCPUs (Intel Xeon).", "r²SCAN+rVV10 single point of a slab in our DFT code, 2 runs (66 to 80 atoms): 90 to 100 s each on 16 vCPUs (AMD EPYC).", "HSE06 band edges of GeTe, at listed points and over the zone, in our DFT code (2 atoms): 11 s on 16 vCPUs (AMD EPYC).", "HSE06 band edges of GeTe over the zone, without and with spin–orbit coupling, each started from r²SCAN, in our DFT code (2 atoms): 110 s on 16 vCPUs (Intel Xeon)."]}